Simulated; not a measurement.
{"material": "P6₃mc CdSe(10-10) on P6₃mc CdS(10-10)", "family": "junctions of semiconductors and insulators", "design": {"substrate": "CdS", "film": "CdSe", "fit": 1}, "method": "One abrupt interface between two stoichiometric slabs in vacuum, at 0 K, with the film strained to the substrate. Each crystal was relaxed beforehand in r²SCAN+rVV10 in VASP. The learned potential PET-MAD ranked its faces and endings, and with D3 chose the arrangement, and but for a ferromagnet set the film's thinning and inner displacements and each slab's far face, which DFT holds as they are. r²SCAN+rVV10 in our DFT code (PAW, 480 eV, dipole correction) relaxed up to 6 Å on each side of the interface, and the same atoms of each slab alone, for up to three pairs of endings. The values are those of the pair with the highest work of separation less what its two cuts cost in the potential. Band edges are those of the unstrained bulk crystals in HSE06, plus any spin–orbit shift from r²SCAN in VASP, lined up by the atoms' potentials in each slab's middle, and followed to the interface along any field there.", "check_against_measurements": {"summary": "The valence offsets were compared with published measurements on 103 pairs, whatever face was measured, and the conduction offsets on 40, many of them derived from measured gaps. They were 0.91 and 0.93 eV off (root mean square). Half of the valence offsets were within 0.38 eV, but 19 missed by over 1 eV, and the worst by 3.9 eV. Sorted afterwards, those with a face that is said to be made neutral by a partly filled plane, or with a warning of a field, did no better than predicting no change, and those with a gap of over 6 eV were about 1.2 eV off. The work and the dipole are unchecked. About a fifth of the library was added after this comparison: most of its magnets, ordered alloys and semimetals, every crystal of over 24 atoms, and those with Pr, Nd or a noble gas.", "properties": {"valence offset": {"bar": "missed, with a mean error in a change of 0.92 eV, against a bar of 0.35 and 1.76 for predicting no change", "least_change_taken_as_resolved": "0.95 eV"}, "conduction offset": {"bar": "missed, with a mean error in a change of 0.70 eV, against a bar of 0.35 and 1.42 for predicting no change", "least_change_taken_as_resolved": "0.95 eV"}}}, "warnings": ["Nothing tests whether the two crystals would react, or whether this interface could be grown. Other faces, endings or oxygen contents can give very different values."], "substrate": {"formula": "CdS", "space_group": "P6_3mc", "lattice_lengths_A": [4.149, 4.149, 6.761], "face": "(10-10)", "cells_in_the_ending": 1, "outer_planes_before_relaxing": "CdS, CdS at 1.2 Å", "hse06_gap_eV": 2.19, "spin_orbit_coupling_included": true, "bare_ionisation_energy_eV": 6.74, "bare_electron_affinity_eV": 4.54}, "film": {"formula": "CdSe", "space_group": "P6_3mc", "lattice_lengths_A": [4.328, 4.328, 7.049], "face": "(10-10)", "cells_in_the_ending": 1, "outer_planes_before_relaxing": "CdSe, CdSe at 1.2 Å", "hse06_gap_eV": 1.46, "spin_orbit_coupling_included": true, "bare_ionisation_energy_eV": 6.19, "bare_electron_affinity_eV": 4.73}, "fit": "1 cell of CdSe(10-10) on 1 of CdS(10-10), with [1-210] along [1-210], in 28.1 Å² and 48 atoms; the film is strained by −4.1% and −4.1% in the plane and +4.6% along its normal", "values": {"valence_offset_eV": 0.62, "conduction_offset_eV": -0.11, "work_of_separation_J_per_m2": 0.99, "shortest_distance_across_A": 2.53, "interface_dipole_eV": 0.07, "alignment": "between types I and II, as the two conduction edges are nearly level"}, "standard_errors": {}, "definitions": {"valence_offset_eV": "The film's valence edge less the substrate's.", "conduction_offset_eV": "The film's conduction edge less the substrate's.", "work_of_separation_J_per_m2": "The energy to part the interface into two relaxed slabs, with the film still strained.", "shortest_distance_across_A": "The shortest distance between an atom of the substrate and one of the film.", "interface_dipole_eV": "How far joining raises the film's levels against the substrate's, from where a common vacuum level puts them."}, "search": ["the learned potential PET-MAD, with D3's dispersion, relaxed 32 placings, and has a work of separation of 0.99 J/m² for this one", "CdS ends, before relaxing and in one cell of its face, in CdS, CdS at 1.2 Å", "CdSe ends, before relaxing and in one cell of its face, in CdSe, CdSe at 1.2 Å"], "other_endings": [], "bonding": "shortest distance across 2.53 Å (Cd–S, the film's atom first); contacts within 1.17 times their covalent radii and 0.7 Å of both atoms' shortest: Cd–S 3.6 per nm² at 2.53 Å, Se–Cd 3.6 per nm² at 2.63 Å", "structure": {"cell_A": [[4.149, 0.0, 0.0], [0.0, 6.761, 0.0], [0.0, 0.0, 56.0]], "symbols": "Cd S Cd S Cd S Cd S Cd S Cd S Cd S Cd S Cd S Cd S Cd S Cd S Cd Se Cd Se Cd Se Cd Se Cd Se Cd Se Cd Se Cd Se Cd Se Cd Se Cd Se Cd Se", "substrate_atoms": 24, "positions_from_the_learned_potential_A": [[2.08, 6.3, 7.26], [2.07, 4.02, 6.51], [0.0, 3.36, 7.75], [0.0, 0.77, 7.9], [0.0, 6.71, 10.32], [0.0, 4.18, 10.21], [2.07, 3.38, 11.44], [2.07, 0.84, 11.44], [2.07, 0.0, 13.84], [2.07, 4.22, 13.84], [0.0, 3.38, 15.03], [0.0, 0.84, 15.03], [4.15, 0.0, 17.43], [4.15, 4.22, 17.43], [2.07, 3.38, 18.63], [2.07, 0.84, 18.63], [2.07, 0.0, 21.02], [2.07, 4.22, 21.02], [4.15, 3.38, 22.19], [4.15, 0.84, 22.22], [4.15, 0.0, 24.62], [0.0, 4.22, 24.58], [2.08, 3.38, 25.75], [2.07, 0.84, 25.82], [2.07, 2.93, 48.52], [2.08, 0.62, 49.49], [0.0, 0.1, 47.99], [0.0, 4.2, 47.69], [4.15, 3.38, 45.19], [4.15, 0.78, 45.39], [2.07, 0.09, 43.93], [2.07, 4.23, 43.87], [2.07, 3.46, 41.35], [2.07, 0.85, 41.41], [4.15, 0.09, 40.01], [4.15, 4.23, 39.95], [4.15, 3.46, 37.42], [4.15, 0.85, 37.49], [2.07, 0.09, 36.09], [2.07, 4.23, 36.02], [2.07, 3.46, 33.5], [2.07, 0.85, 33.56], [4.15, 0.09, 32.16], [4.15, 4.23, 32.12], [4.14, 3.47, 29.61], [4.14, 0.85, 29.65], [2.07, 0.11, 28.24], [2.07, 4.24, 28.23]], "relaxed_positions_A": [[2.08, 6.3, 7.26], [2.07, 4.02, 6.51], [0.0, 3.36, 7.75], [0.0, 0.77, 7.9], [0.0, 6.71, 10.32], [0.0, 4.18, 10.21], [2.07, 3.38, 11.44], [2.07, 0.84, 11.44], [2.07, 0.0, 13.84], [2.07, 4.22, 13.84], [0.0, 3.38, 15.03], [0.0, 0.84, 15.03], [4.15, 0.0, 17.43], [4.15, 4.22, 17.43], [2.07, 3.38, 18.63], [2.07, 0.84, 18.63], [2.07, 0.0, 21.02], [2.07, 4.22, 21.02], [4.15, 3.38, 22.19], [4.15, 0.84, 22.22], [4.15, 0.0, 24.62], [0.0, 4.22, 24.58], [2.08, 3.38, 25.75], [2.07, 0.84, 25.82], [2.07, 2.93, 48.52], [2.08, 0.62, 49.49], [0.0, 0.1, 47.99], [0.0, 4.2, 47.69], [4.15, 3.38, 45.19], [4.15, 0.78, 45.39], [2.07, 0.09, 43.93], [2.07, 4.23, 43.87], [2.07, 3.46, 41.35], [2.07, 0.85, 41.41], [4.15, 0.09, 40.01], [4.15, 4.23, 39.95], [4.15, 3.46, 37.42], [4.15, 0.85, 37.49], [2.07, 0.09, 36.09], [2.07, 4.23, 36.02], [2.07, 3.46, 33.5], [2.07, 0.85, 33.56], [4.15, 0.09, 32.16], [4.15, 4.23, 32.12], [4.14, 3.47, 29.61], [4.14, 0.85, 29.65], [2.07, 0.11, 28.24], [2.07, 4.24, 28.23]], "largest_force_eV_per_A": 0.05}, "run_times": ["structure search with the learned potential PET-MAD and D3 (48 atoms): 95 s on 16 vCPUs (AMD EPYC).", "r²SCAN+rVV10 potentials and edges of a bulk crystal in our DFT code, 2 runs (4 atoms): 5 to 6 s each on 16 vCPUs (AMD EPYC, Intel Xeon).", "HSE06 band edges of a bulk crystal in our DFT code, 2 runs (4 atoms): 23 to 26 s each on 16 vCPUs (Intel Xeon).", "r²SCAN+rVV10 relaxation of a slab in our DFT code, 3 runs (24 to 48 atoms): 16 to 47 s each on 16 vCPUs (AMD EPYC).", "r²SCAN+rVV10 single point of a slab in our DFT code, 3 runs (24 to 48 atoms): 14 to 94 s each on 16 vCPUs (AMD EPYC, Intel Xeon)."]}